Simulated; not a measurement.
{"formula": "LiCa2IO6", "space_group": "P2_1/c", "property": "elastic stiffness", "method": {"name": "r²SCAN, from the stresses under strains of about 1% with the atoms relaxed, at 0 K", "program": "dft", "known_error": "In our tests of r²SCAN on semiconductors and insulators without moments, the bulk modulus was typically 6% from the measured one (167 crystals), and the shear modulus 4%, mostly too high (57)."}, "notes": ["The constants are the independent ones, in Voigt's notation, with x along a and y in the plane of a and b.", "The first three moduli are a polycrystal's, as Hill's means of Reuss's and Voigt's bounds, and they give the sound speeds and the Debye temperature. The hydrostatic bulk modulus is a single crystal's, in the limit of zero pressure. The minimum conductivity is Cahill's estimate of what vibrations alone would carry in the same solid fully disordered, at high temperature, and isn't the crystal's.", "An elastically stable crystal can still have unstable vibrations.", "The values leave out spin–orbit coupling.", "The remaining notes are on the crystal's structure and ground state.", "The gap in r²SCAN is typically 20 to 30% too narrow, by our tests."], "structure": {"cell": {"a": 5.436, "b": 5.614, "c": 9.365, "beta": 124.93}, "sites": [["Li", "2a", 0, 0, 0], ["Ca", "4e", 0.2346, 0.0556, 0.7477], ["I", "2d", 0.5, 0, 0.5], ["O", "4e", 0.1767, 0.1861, 0.4574], ["O", "4e", 0.268, 0.7234, 0.4489], ["O", "4e", 0.3559, 0.0318, 0.2648]], "relaxed_in": "r²SCAN", "starting_structure": "a guess, made by putting other elements into another crystal's structure, and relaxing or resizing it with learned potentials"}, "values": {"bulk_modulus_GPa": 91.7, "shear_modulus_GPa": 50.8, "young_modulus_GPa": 129, "poisson_ratio": 0.27, "elastically_stable": true, "elastic_constants_GPa": {"C11": 172, "C12": 48.5, "C13": 68.9, "C22": 142, "C23": 68.2, "C33": 143, "C44": 78.5, "C55": 63.4, "C66": 35.3, "C15": 3.1, "C25": -5.5, "C35": 1.3, "C46": 2.4}, "density_g_per_cm3": 4.39, "hydrostatic_bulk_modulus_GPa": 91.4, "bulk_modulus_bounds_GPa": [91.4, 92.0], "shear_modulus_bounds_GPa": [48.1, 53.5], "universal_anisotropy_index": 0.56, "bulk_over_shear_modulus": 1.8, "young_moduli_along_x_y_z_GPa": [137, 107, 96.6], "linear_compressibilities_along_x_y_z_per_TPa": [3.24, 4.34, 3.36], "longitudinal_sound_speed_km_per_s": 6.02, "transverse_sound_speed_km_per_s": 3.4, "mean_sound_speed_km_per_s": 3.78, "debye_temperature_K": 496, "minimum_lattice_thermal_conductivity_W_per_m_K": 1.4}, "ground_state": {"method": "r²SCAN", "program": "dft", "energy_above_hull_meV_per_atom": 0, "magnetic_order": "none"}, "run_times": {"this_property": ["r²SCAN relaxation in a fixed cell for the elastic constants, 9 runs (20 atoms, 90 k-points): from 15 s (4 steps) to 28 s (5 steps) on 16 vCPUs (Intel Xeon), summing to 3.0 min."]}}